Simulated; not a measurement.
{"formula": "Ga6(BO3)5F3", "space_group": "P6_3/m", "property": "orbital make-up of the electronic states", "method": {"name": "r²SCAN, with Löwdin's projections of the states", "program": "our DFT code", "known_error": "In our tests on 61 crystals, our DFT code and VASP agreed within 0.05 eV on a centre and 1 point on a share nine times in ten, but another choice of orbitals often changes a share by 10 to 60% of itself, and typically moves a centre by 0.1 eV, or by 0.3 for an early metal's d and 0.7 for a metal's p."}, "notes": ["Our DFT code projects the states on free atoms' orbitals, made orthogonal by Löwdin's method, and our own script averages over energy, so counts and shares are approximate.", "A shell's centre is the mean energy of the middle 80% of its filled states, over all its element's atoms, and its marks are the means around their 10% and 90% points. Its count includes its share of the bonds, so a formally empty shell has one too.", "What a shell has below the lowest energy that is counted, as in the 2s bands of N, O and F, is left out, so its count can be short.", "Energies are from the valence-band top, and states are counted down to −12 eV, or −17 for Ga 4s. A shell may have gaps between its marks, so its centre is a mean and needn't be a level. Weight in a distant band can pull a mark far out, and the centre too.", "The shares of the highest filled and the lowest empty state are means over any states that are degenerate with them. Those within 0.3 eV can differ, since a flatter band nearby can outweigh that state.", "The remaining notes are on the crystal's structure and ground state.", "The gap in r²SCAN is typically 20 to 30% too narrow, by our tests."], "caution": "Some of these results are doubtful; see the notes after them.", "values": {"filled_shells": {"Ga 4s": {"electrons_per_atom": 0.5, "centre_eV": -6.12, "lower_mark_eV": -7.4, "upper_mark_eV": -2.8}, "Ga 4p": {"electrons_per_atom": 0.7, "centre_eV": -4.05, "lower_mark_eV": -6.4, "upper_mark_eV": -1.4}, "B 2p": {"electrons_per_atom": 1.0, "centre_eV": -4.01, "lower_mark_eV": -6.3, "upper_mark_eV": -1.9}, "O 2p": {"electrons_per_atom": 4.9, "centre_eV": -2.6, "lower_mark_eV": -6.3, "upper_mark_eV": -0.3}, "F 2p": {"electrons_per_atom": 5.5, "centre_eV": -2.75, "lower_mark_eV": -5.1, "upper_mark_eV": -1.2}}, "shares_within_0.3_eV_of_the_valence_band_top_percent": {"O 2p": 94, "F 2p": 4, "Ga 4p": 1, "the rest": 2}, "shares_within_0.3_eV_of_the_conduction_band_bottom_percent": {"Ga 4s": 47, "O 2p": 5, "Ga 4p": 4, "F 2p": 2, "B 2p": 1, "the rest": 41}, "shares_of_the_highest_filled_state_percent": {"O 2p": 94, "F 2p": 5, "the rest": 1}, "shares_of_the_lowest_empty_state_percent": {"Ga 4s": 51, "O 2p": 3, "F 2p": 2, "B 2p": 1, "Ga 4p": 1, "the rest": 43}}, "structure": {"cell": {"a": 8.759, "c": 8.458}, "sites": [["Ga", "12i", 0.0133, 0.3493, 0.074], ["B", "4f", "1/3", "2/3", 0.5513], ["B", "6h", 0.2333, 0.2295, 0.25], ["O", "6h", 0.3049, 0.1214, 0.25], ["O", "12i", 0.085, 0.8054, 0.1067], ["O", "12i", 0.1538, 0.5635, 0.5529], ["F", "6h", 0.1133, 0.5052, 0.25]], "relaxed_in": "r²SCAN", "starting_structure": "a guess, made by putting other elements into another crystal's structure, and relaxing or resizing it with learned potentials"}, "ground_state": {"method": "r²SCAN", "program": "our DFT code", "energy_above_hull_meV_per_atom": 0, "magnetic_order": "none"}, "notes_on_the_results": {"notes": ["The rest of the states lies in shells that aren't named, such as most elements' outer s, or in no orbital, as between the atoms. At the conduction-band bottom it is so large that the named shells are a poor description."]}, "run_times": {"this_property": ["Our DFT code, r²SCAN single point with density of states (58 atoms, 48 k-points, 448-point k-mesh for the density of states): 96 s on 16 vCPUs (AMD EPYC)."]}}